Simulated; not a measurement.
{"material": "P4/mmm TlAlF₄(001) on P4/nmm SnO(001)", "family": "junctions of semiconductors and insulators", "design": {"substrate": "SnO", "film": "TlAlF4", "fit": 1}, "method": "One abrupt interface between two stoichiometric slabs in vacuum, at 0 K, with the film strained to the substrate. Indices are on the axes of each space group's standard setting. Each crystal was relaxed beforehand in r²SCAN+rVV10 in VASP. The learned potential PET-MAD ranked its faces and endings, and with D3 chose the arrangement, and but for magnetic metals and some other magnets set the film's thinning and inner displacements and each slab's far face, which DFT holds as they are. r²SCAN+rVV10 in our DFT code (PAW, 480 eV, dipole correction) relaxed up to 6 Å on each side of the interface, and the same atoms of each slab alone, for up to three pairs of endings. The values are those of the pair with the highest work of separation less the cost of its two cuts, which is the potential's less what the bare slabs gain in DFT. Band edges are those of the unstrained bulk crystals in HSE06, plus any spin–orbit shift from r²SCAN in VASP, lined up by the atoms' potentials in each slab's middle, and followed to the interface along any field there.", "check_against_measurements": {"summary": "The valence offsets were compared with published measurements on 103 pairs, whatever face was measured, and the conduction offsets on 40, many of them derived from measured gaps. They were 0.91 and 0.93 eV off (root mean square). Half of the valence offsets were within 0.38 eV, but 19 missed by over 1 eV, and the worst by 3.9 eV. Sorted afterwards, those with a face that is said to be made neutral by a partly filled plane, or with a warning of a field, did no better than predicting no change, and those with a gap of over 6 eV were about 1.2 eV off. The work and the dipole are unchecked. About a fifth of the library was added after this comparison: most of its magnets, ordered alloys and semimetals, every crystal of over 24 atoms, and those with Pr, Nd or a noble gas.", "properties": {"valence offset": {"bar": "missed, with a mean error in a change of 0.92 eV, against a bar of 0.35 and 1.76 for predicting no change", "least_change_taken_as_resolved": "0.95 eV"}, "conduction offset": {"bar": "missed, with a mean error in a change of 0.70 eV, against a bar of 0.35 and 1.42 for predicting no change", "least_change_taken_as_resolved": "0.95 eV"}}}, "warnings": ["Nothing tests how far the two crystals would react in time, or whether this interface could be grown. Other faces, endings or oxygen contents can give very different values."], "caution": "Some of these results are doubtful; see the notes after them.", "substrate": {"formula": "SnO", "space_group": "P4/nmm", "lattice_lengths_A": [3.797, 3.797, 4.771], "face": "(001)", "cells_in_the_ending": 1, "outer_planes_before_relaxing": "Sn, O₂ at 1.2 Å, Sn at 2.3 Å", "on_the_relaxed_bare_face": "each element's outermost atom lies at a depth of 0.0 Å for Sn and 1.2 Å for O", "hse06_gap_eV": 0.24, "r2scan_rvv10_gap_without_spin_orbit_coupling_eV": -0.01, "spin_orbit_coupling_included": true, "bare_ionisation_energy_eV": 4.37, "bare_electron_affinity_eV": 4.13}, "film": {"formula": "TlAlF4", "space_group": "P4/mmm", "lattice_lengths_A": [3.623, 3.623, 6.263], "face": "(001)", "cells_in_the_ending": 2, "outer_planes_before_relaxing": "Tl, F₂ at 1.4 Å", "on_the_relaxed_bare_face": "each element's outermost atom lies at a depth of 0.0 Å for Tl, 0.7 Å for F and 2.4 Å for Al", "note": "The lattice lengths are the unstrained crystal's, and the bare levels the strained film's.", "hse06_gap_eV": 5.26, "r2scan_rvv10_gap_without_spin_orbit_coupling_eV": 4.67, "spin_orbit_coupling_included": true, "bare_ionisation_energy_eV": 7.05, "bare_electron_affinity_eV": 1.79}, "fit": "2 cells of TlAlF₄(001) on 2 of SnO(001), with [1-10] along [110], in 28.8 Å² and 76 atoms; the film is strained by +4.8% and +4.8% in the plane and −2.7% along its normal", "values": {"valence_offset_eV": -2.74, "conduction_offset_eV": 2.28, "work_of_separation_J_per_m2": 0.19, "shortest_distance_across_A": 3.77, "interface_dipole_eV": -0.07, "alignment": "straddling (type I), with the lower conduction edge in SnO and the higher valence edge in SnO"}, "standard_errors": {}, "definitions": {"valence_offset_eV": "The film's valence edge less the substrate's.", "conduction_offset_eV": "The film's conduction edge less the substrate's.", "work_of_separation_J_per_m2": "The energy to part the interface into two relaxed slabs, with the film still strained.", "shortest_distance_across_A": "The shortest distance between an atom of the substrate and one of the film.", "interface_dipole_eV": "How far joining raises the film's levels against the substrate's, from where a common vacuum level puts them."}, "search": ["the learned potential PET-MAD, with D3's dispersion, relaxed 32 placings, and has a work of separation of 0.22 J/m² for this one", "SnO ends, before relaxing and in one cell of its face, in Sn, O₂ at 1.2 Å, Sn at 2.3 Å", "TlAlF₄(001) is made neutral by a partly filled outer plane, and ends, before relaxing and in 2 cells of its face, in Tl, F₂ at 1.4 Å"], "other_endings": [], "bonding": "shortest distance across 3.77 Å (F–Sn, the film's atom first); contacts within 1.17 times their covalent radii and 0.7 Å of both atoms' shortest: none", "structure": {"cell_A": [[3.797, 3.797, 0.0], [-3.797, 3.797, 0.0], [0.0, 0.0, 56.0]], "symbols": "Sn O O Sn Sn O O Sn Sn O O Sn Sn O O Sn Sn O O Sn Sn O O Sn Sn O O Sn Sn O O Sn Sn O O Sn Sn O O Sn Tl F F Al F F Al F F F F Tl Tl F F Al F F Al F F F F Tl Tl F F Al F F Al F F F F Tl", "substrate_atoms": 40, "positions_from_the_learned_potential_A": [[-0.0, 1.9, 7.1], [3.79, 3.8, 8.26], [1.89, 1.9, 8.26], [-1.9, 3.8, 9.42], [0.0, 1.9, 12.01], [0.0, 0.0, 13.16], [1.9, 1.9, 13.16], [-1.9, 3.8, 14.31], [0.0, 1.9, 16.78], [0.0, 0.0, 17.93], [1.9, 1.9, 17.93], [-1.9, 3.8, 19.08], [0.0, 1.9, 21.55], [0.0, 0.0, 22.7], [1.9, 1.9, 22.7], [-1.9, 3.8, 23.85], [0.01, 1.89, 26.44], [0.01, 7.58, 27.58], [-1.89, 5.68, 27.58], [-1.89, 3.79, 28.75], [-0.0, 5.7, 7.1], [-0.01, 3.8, 8.26], [1.89, 5.7, 8.26], [1.89, 3.8, 9.42], [-0.0, 5.7, 12.01], [0.0, 3.8, 13.16], [-1.9, 1.9, 13.16], [1.9, 3.8, 14.31], [-0.0, 5.7, 16.78], [0.0, 3.8, 17.93], [-1.9, 1.9, 17.93], [1.9, 3.8, 19.08], [-0.0, 5.7, 21.55], [0.0, 3.8, 22.7], [-1.9, 1.9, 22.7], [1.9, 3.8, 23.85], [0.01, 5.68, 26.43], [0.01, 3.79, 27.59], [1.91, 5.68, 27.58], [1.91, 3.78, 28.75], [0.06, 1.83, 48.9], [-1.84, 3.72, 48.16], [1.96, 3.73, 48.16], [-1.84, 3.72, 46.42], [-1.82, 1.82, 46.4], [0.06, 3.7, 46.41], [1.96, 3.72, 46.42], [-1.86, 5.62, 46.41], [-3.74, 3.74, 46.4], [-1.84, 3.73, 44.68], [1.95, 3.72, 44.68], [0.06, 1.82, 43.38], [0.06, 5.61, 43.38], [-1.85, 3.72, 42.07], [1.95, 3.72, 42.07], [-1.85, 3.72, 40.33], [1.95, 5.61, 40.33], [0.05, 3.72, 40.33], [1.95, 3.72, 40.33], [-1.85, 5.61, 40.33], [0.05, 7.51, 40.33], [-1.85, 3.72, 38.59], [1.95, 3.72, 38.59], [0.06, 1.82, 37.29], [0.06, 5.61, 37.29], [-1.86, 3.74, 35.98], [1.95, 3.74, 35.98], [-1.85, 3.74, 34.24], [1.92, 5.63, 34.25], [0.04, 3.76, 34.26], [1.94, 3.73, 34.24], [-1.83, 5.63, 34.25], [0.04, 7.51, 34.24], [-1.85, 3.74, 32.5], [1.94, 3.74, 32.5], [0.04, 5.64, 31.78]], "relaxed_positions_A": [[-0.0, 1.9, 7.1], [3.79, 3.8, 8.26], [1.89, 1.9, 8.26], [-1.9, 3.8, 9.42], [0.0, 1.9, 12.01], [0.0, 0.0, 13.16], [1.9, 1.9, 13.16], [-1.9, 3.8, 14.31], [0.0, 1.9, 16.78], [0.0, 0.0, 17.93], [1.9, 1.9, 17.93], [-1.9, 3.8, 19.08], [0.0, 1.9, 21.55], [0.0, 0.0, 22.7], [1.9, 1.9, 22.7], [-1.9, 3.8, 23.85], [0.01, 1.89, 26.4], [0.01, 7.58, 27.56], [-1.89, 5.69, 27.56], [-1.89, 3.79, 28.71], [-0.0, 5.7, 7.1], [-0.01, 3.8, 8.26], [1.89, 5.7, 8.26], [1.89, 3.8, 9.42], [0.0, 5.7, 12.01], [0.0, 3.8, 13.16], [-1.9, 1.9, 13.16], [1.9, 3.8, 14.31], [0.0, 5.7, 16.78], [0.0, 3.8, 17.93], [-1.9, 1.9, 17.93], [1.9, 3.8, 19.08], [0.0, 5.7, 21.55], [0.0, 3.8, 22.7], [-1.9, 1.9, 22.7], [1.9, 3.8, 23.85], [0.01, 5.69, 26.4], [0.01, 3.79, 27.56], [1.91, 5.69, 27.56], [1.91, 3.79, 28.71], [0.05, 1.84, 48.87], [-1.84, 3.72, 48.14], [1.96, 3.73, 48.14], [-1.84, 3.73, 46.4], [-1.82, 1.83, 46.37], [0.06, 3.71, 46.38], [1.96, 3.73, 46.4], [-1.86, 5.63, 46.38], [-3.74, 3.75, 46.38], [-1.84, 3.73, 44.65], [1.95, 3.72, 44.65], [0.05, 1.82, 43.36], [0.05, 5.62, 43.36], [-1.85, 3.72, 42.05], [1.95, 3.72, 42.05], [-1.85, 3.72, 40.3], [1.95, 5.62, 40.3], [0.05, 3.72, 40.3], [1.95, 3.72, 40.3], [-1.85, 5.62, 40.3], [0.05, 7.52, 40.3], [-1.85, 3.72, 38.56], [1.95, 3.72, 38.56], [0.05, 1.82, 37.26], [0.05, 5.62, 37.26], [-1.86, 3.74, 35.96], [1.95, 3.74, 35.96], [-1.85, 3.74, 34.22], [1.92, 5.64, 34.23], [0.04, 3.76, 34.24], [1.94, 3.74, 34.22], [-1.83, 5.64, 34.23], [0.04, 7.51, 34.23], [-1.85, 3.74, 32.48], [1.94, 3.74, 32.48], [0.04, 5.64, 31.79]], "largest_force_eV_per_A": 0.046}, "notes_on_the_results": {"warnings": ["r²SCAN all but closes SnO's gap, so its edges are less sure.", "In the slab of TlAlF₄, the elements' potentials have shifted from the bulk's by amounts that differ by 0.33 eV, and their mean places its edges.", "TlAlF₄'s bare levels, and so the dipole, are those of its partly filled plane, and may be far from a real surface's. So may the line-up, where the crystals hardly bond."]}, "run_times": ["structure search with the learned potential PET-MAD and D3 (76 atoms): 220 s on 16 vCPUs (Intel Xeon).", "r²SCAN+rVV10 potentials and edges of a bulk crystal in our DFT code, 2 runs (4 to 6 atoms): 4 to 7 s each on 16 vCPUs (AMD EPYC, Intel Xeon).", "HSE06 band edges of a bulk crystal in our DFT code, 2 runs (4 to 6 atoms): 8 s each on 16 vCPUs (AMD EPYC, Intel Xeon).", "r²SCAN+rVV10 relaxation of a slab in our DFT code, 3 runs (36 to 76 atoms): 40 to 132 s each on 16 vCPUs (AMD EPYC, Intel Xeon).", "r²SCAN+rVV10 single point of a slab in our DFT code, 3 runs (36 to 76 atoms): 12 to 46 s each on 16 vCPUs (AMD EPYC)."]}